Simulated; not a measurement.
{"material": "amorphous Si₅₅Y₃₅Ta₁₀ oxynitride with 10% N", "family": "silicate, aluminate and oxynitride glasses", "design": {"Al": 0, "Mg": 0, "Sr": 0, "La": 0, "Y": 35, "Sc": 0, "Ta": 10, "Ti": 0, "nitrogen": 10}, "nominal_atomic_percent": {"Si": 19.74, "Y": 12.56, "Ta": 3.59, "O": 57.69, "N": 6.41}, "method": "One small cell of this glass, which a learned potential quenched from the melt. r²SCAN in the DFT code relaxed the atoms without spin, in a cell whose volume the potential had set, and HSE06 was run on the result. A gap lies between a cell's highest filled and lowest empty levels at Γ, so tail and defect states count. The formation energy is from the elements' crystals and O₂ and N₂ molecules, with no correction. The quench is many orders of magnitude faster than any real melt's, and the glass has no hydrogen or pores, so a deposited film may be denser or lighter. This composition may crystallise, unmix or lose nitrogen when it is really melted.", "check_against_measurements": "None of these values has been checked against measurements.", "atoms_in_the_cell": {"N": 5, "O": 47, "Si": 16, "Ta": 3, "Y": 10}, "shows_crystalline_order": false, "formation_energy_ev_per_atom": -3.039, "r2scan_gap_ev": 4.313, "hse06_gap_ev": 5.323, "relaxation": {"converged": true, "steps": 10, "energy_change_ev": -0.151, "largest_force_left_ev_per_angstrom": 0.042}, "structure_from_the_learned_potential": {"cubic_cell_side_angstrom": 10.36, "positions_angstrom": {"N": [[6.733, 3.392, 4.204], [7.234, 6.807, 7.139], [6.412, 9.129, 1.485], [5.406, 6.013, 5.03], [2.998, 2.903, 2.433]], "O": [[3.669, 0.916, 0.781], [2.466, 7.51, 7.779], [8.487, 5.691, 2.843], [3.635, 5.57, 3.003], [4.842, 1.087, 6.041], [5.427, 5.21, 8.644], [0.023, 2.832, 7.898], [3.964, 4.61, 0.513], [2.834, 6.994, 5.114], [9.211, 9.4, 1.562], [2.645, 2.493, 7.037], [7.479, 7.841, 4.574], [9.312, 2.851, 3.128], [2.209, 2.253, 9.491], [9.448, 7.648, 8.577], [8.022, 4.671, 8.655], [6.871, 8.466, 9.254], [0.474, 6.97, 6.201], [4.41, 0.442, 3.035], [4.449, 8.041, 3.335], [9.615, 5.636, 0.47], [9.912, 1.166, 5.501], [1.77, 4.67, 8.338], [1.714, 9.306, 6.054], [5.626, 2.421, 1.674], [4.221, 3.522, 5.274], [1.542, 9.186, 1.141], [7.828, 0.847, 0.153], [5.538, 8.688, 5.98], [7.073, 6.515, 0.646], [9.354, 4.889, 5.864], [1.568, 6.787, 10.264], [3.079, 10.039, 9.024], [7.51, 0.729, 2.801], [0.792, 0.439, 2.822], [7.896, 9.464, 7.177], [7.745, 1.839, 7.882], [10.23, 0.154, 8.967], [9.912, 2.594, 0.217], [6.537, 4.172, 6.589], [4.879, 1.734, 9.006], [4.661, 7.618, 0.119], [1.476, 4.867, 1.695], [0.116, 8.882, 3.952], [0.349, 7.294, 2.26], [7.511, 4.027, 1.121], [2.425, 1.37, 4.836]], "Si": [[6.403, 7.325, 5.704], [7.761, 10.154, 1.412], [5.665, 4.285, 5.185], [3.591, 2.079, 5.765], [3.13, 4.483, 1.915], [1.918, 7.684, 6.258], [1.644, 3.061, 8.157], [6.82, 5.275, 7.784], [7.988, 8.134, 8.054], [4.179, 1.774, 2.133], [4.075, 6.661, 4.12], [8.189, 5.53, 1.3], [0.668, 6.194, 1.098], [0.32, 9.115, 2.273], [3.438, 1.15, 9.524], [6.272, 7.901, 0.324]], "Ta": [[9.173, 1.604, 9.194], [0.906, 0.192, 4.805], [7.501, 2.732, 2.682]], "Y": [[1.182, 8.832, 9.209], [3.761, 9.117, 1.506], [0.762, 2.5, 1.956], [6.049, 0.179, 7.583], [3.431, 6.072, 9.187], [5.832, 3.508, 10.042], [8.608, 2.937, 5.972], [10.015, 5.555, 7.842], [9.427, 6.776, 4.431], [5.996, 9.614, 3.947]]}}, "structure_relaxed_by_dft": {"cubic_cell_side_angstrom": 10.36, "positions_angstrom": {"N": [[6.7, 3.365, 4.207], [7.242, 6.792, 7.12], [6.438, 9.121, 1.464], [5.404, 6.028, 5.016], [2.985, 2.925, 2.455]], "O": [[3.639, 0.935, 0.823], [2.446, 7.508, 7.785], [8.463, 5.619, 2.824], [3.616, 5.609, 3.002], [4.904, 1.125, 6.09], [5.406, 5.215, 8.613], [0.061, 2.84, 7.934], [3.941, 4.647, 0.523], [2.841, 7.041, 5.122], [9.226, 9.462, 1.561], [2.711, 2.484, 7.094], [7.497, 7.814, 4.552], [9.27, 2.84, 3.262], [2.21, 2.261, 9.527], [9.446, 7.619, 8.59], [7.998, 4.655, 8.647], [6.873, 8.444, 9.239], [0.472, 6.92, 6.179], [4.424, 0.476, 3.058], [4.433, 8.066, 3.322], [9.619, 5.609, 0.448], [9.971, 1.156, 5.522], [1.803, 4.672, 8.339], [1.633, 9.295, 6.112], [5.599, 2.468, 1.674], [4.206, 3.532, 5.26], [1.545, 9.163, 1.167], [7.814, 0.797, 0.041], [5.545, 8.684, 5.933], [7.068, 6.488, 0.632], [9.33, 4.862, 5.852], [1.564, 6.792, 10.26], [3.057, 10.03, 9.101], [7.497, 0.774, 2.731], [0.797, 0.464, 2.85], [7.923, 9.45, 7.192], [7.772, 1.841, 7.819], [10.233, 0.161, 8.931], [9.874, 2.521, 0.264], [6.531, 4.178, 6.561], [4.871, 1.718, 9.059], [4.673, 7.614, 0.116], [1.464, 4.876, 1.698], [0.161, 8.87, 3.956], [0.281, 7.277, 2.231], [7.531, 3.996, 1.083], [2.483, 1.355, 4.884]], "Si": [[6.425, 7.331, 5.695], [7.76, 10.181, 1.361], [5.641, 4.305, 5.178], [3.634, 2.082, 5.806], [3.111, 4.5, 1.932], [1.888, 7.677, 6.267], [1.678, 3.067, 8.189], [6.81, 5.268, 7.769], [7.998, 8.109, 8.046], [4.174, 1.795, 2.15], [4.068, 6.694, 4.121], [8.194, 5.512, 1.273], [0.653, 6.192, 1.083], [0.315, 9.125, 2.289], [3.425, 1.151, 9.568], [6.283, 7.886, 0.315]], "Ta": [[9.198, 1.61, 9.144], [0.952, 0.2, 4.822], [7.49, 2.77, 2.668]], "Y": [[1.158, 8.827, 9.213], [3.765, 9.142, 1.476], [0.717, 2.518, 2.007], [6.123, 0.213, 7.641], [3.433, 6.086, 9.181], [5.8, 3.533, 10.056], [8.585, 2.937, 5.836], [10.026, 5.519, 7.824], [9.441, 6.748, 4.389], [6.004, 9.589, 3.912]]}}, "run_times": ["a learned potential's quench at 7 K/ps in LAMMPS, 4 melts to a run, 4 runs (398 to 401 atoms): 3,044 to 3,088 s each on 4 vCPUs (Intel Xeon).", "a learned potential's quench of 6 small cells in LAMMPS (81 atoms): 269 s on 4 vCPUs (AMD EPYC).", "r²SCAN relaxation, 6 runs (78 to 81 atoms): 27 to 185 s each on 16 vCPUs (AMD EPYC, Intel Xeon).", "r²SCAN single point, 6 runs (78 to 81 atoms): 11 to 15 s each on 16 vCPUs (Intel Xeon).", "HSE06 single point, 6 runs (78 to 81 atoms): 28 to 38 s each on 16 vCPUs (Intel Xeon)."]}